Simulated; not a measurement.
{"series": "Guests in MoSi₂, between the sites", "what_changes": "the guest", "about": "These values are gathered from the members' own records, and the series may have further members that aren't given here. A pair of members is compared in the methods that have both. The methods disagree on it if two put it in opposite orders, each by more than any stated margin, and it's otherwise too close to tell if one is within that margin. Signs are counted likewise. A percentage is null where the mean size is within the margin. Agreement between methods doesn't show that they're right.", "quantities": [{"quantity": "the solution energy from the guest's element, in eV", "methods_and_checks": ["Calculated in the DFT code at 0 K, at r²SCAN's structures, which began from a learned potential's search. The other methods are single points. These solution energies haven't been checked against measurements."], "members": [{"member": "Li", "note": "Its own record lists a doubt.", "r²SCAN": 3.39, "PBEsol": 3.32, "RPBE": 3.31, "optB86b-vdW": 3.19}, {"member": "Be", "note": "Its own record lists a doubt.", "r²SCAN": 1.99, "PBEsol": 2.04, "RPBE": 1.95, "optB86b-vdW": 1.92}, {"member": "Na", "note": "In its lowest form the guest has taken a host atom's site, and pushed that atom out. Its own record lists a doubt.", "r²SCAN": 7.44, "PBEsol": 7.63, "RPBE": 7.42, "optB86b-vdW": 7.14}, {"member": "Mg", "note": "In its lowest form the guest has taken a host atom's site, and pushed that atom out. Its own record lists a doubt.", "r²SCAN": 5.85, "PBEsol": 6.01, "RPBE": 5.69, "optB86b-vdW": 5.59}, {"member": "Al", "note": "In its lowest form the guest has taken a host atom's site, and pushed that atom out. Its own record lists a doubt.", "r²SCAN": 4.99, "PBEsol": 5.11, "RPBE": 4.84, "optB86b-vdW": 4.82}, {"member": "Ti", "note": "Its own record lists a doubt.", "r²SCAN": 5.79, "PBEsol": 5.78, "RPBE": 5.53, "optB86b-vdW": 5.41}, {"member": "V", "note": "Its own record lists a doubt.", "r²SCAN": 5.89, "PBEsol": 5.99, "RPBE": 5.64, "optB86b-vdW": 5.61}, {"member": "Cr", "note": "Its own record lists a doubt.", "r²SCAN": 6.08, "PBEsol": 5.78, "RPBE": 5.53, "optB86b-vdW": 5.46}, {"member": "Mn", "note": "Its own record lists a doubt.", "r²SCAN": 4.67, "PBEsol": 4.54, "RPBE": 4.27, "optB86b-vdW": 4.23}, {"member": "Fe", "note": "Its own record lists a doubt.", "r²SCAN": 3.74, "PBEsol": 3.36, "RPBE": 3.29, "optB86b-vdW": 3.16}, {"member": "Co", "note": "Its own record lists a doubt.", "r²SCAN": 2.36, "PBEsol": 2.1, "RPBE": 2.09, "optB86b-vdW": 1.93}, {"member": "Ni", "note": "Its own record lists a doubt.", "r²SCAN": 1.68, "PBEsol": 1.7, "RPBE": 1.7, "optB86b-vdW": 1.56}, {"member": "Cu", "note": "Its own record lists a doubt.", "r²SCAN": 3.09, "PBEsol": 3.11, "RPBE": 3.13, "optB86b-vdW": 3.0}, {"member": "Zn", "note": "Its own record lists a doubt.", "r²SCAN": 4.66, "PBEsol": 4.64, "RPBE": 4.69, "optB86b-vdW": 4.51}, {"member": "Ga", "note": "In its lowest form the guest has taken a host atom's site, and pushed that atom out. Its own record lists a doubt.", "r²SCAN": 5.46, "PBEsol": 5.45, "RPBE": 5.33, "optB86b-vdW": 5.26}, {"member": "Ge", "note": "In its lowest form the guest has taken a host atom's site, and pushed that atom out. A structure with a host atom further away lies about 0.1 eV lower, and isn't counted. Its own record lists a doubt.", "r²SCAN": 6.11, "PBEsol": 5.86, "RPBE": 5.79, "optB86b-vdW": 5.69}, {"member": "Nb", "note": "In its lowest form the guest has taken a host atom's site, and pushed that atom out. Its own record lists a doubt.", "r²SCAN": 7.17, "PBEsol": 7.15, "RPBE": 6.7, "optB86b-vdW": 6.72}, {"member": "Ru", "note": "Its own record lists a doubt.", "r²SCAN": 5.5, "PBEsol": 5.45, "RPBE": 5.02, "optB86b-vdW": 5.08}, {"member": "Rh", "note": "Its own record lists a doubt.", "r²SCAN": 3.78, "PBEsol": 3.82, "RPBE": 3.52, "optB86b-vdW": 3.52}, {"member": "Pd", "note": "Its own record lists a doubt.", "r²SCAN": 4.12, "PBEsol": 4.02, "RPBE": 3.89, "optB86b-vdW": 3.79}, {"member": "Ag", "note": "Its own record lists a doubt.", "r²SCAN": 6.69, "PBEsol": 6.39, "RPBE": 6.39, "optB86b-vdW": 6.2}, {"member": "Cd", "note": "In its lowest form the guest has taken a host atom's site, and pushed that atom out. A structure with a host atom further away lies about 0.2 eV lower, and isn't counted. Its own record lists a doubt.", "r²SCAN": 7.32, "PBEsol": 7.22, "RPBE": 7.14, "optB86b-vdW": 6.94}, {"member": "In", "note": "In its lowest form the guest has taken a host atom's site, and pushed that atom out. A structure with a host atom further away lies about 0.3 eV lower, and isn't counted. Its own record lists a doubt.", "r²SCAN": 7.26, "PBEsol": 7.24, "RPBE": 7.18, "optB86b-vdW": 7.0}, {"member": "Sn", "note": "In its lowest form the guest has taken a host atom's site, and pushed that atom out. Its own record lists a doubt.", "r²SCAN": 7.1, "PBEsol": 7.0, "RPBE": 6.85, "optB86b-vdW": 6.76}, {"member": "Sb", "note": "In its lowest form the guest has taken a host atom's site, and pushed that atom out. Its own record lists a doubt.", "r²SCAN": 7.65, "PBEsol": 7.36, "RPBE": 7.23, "optB86b-vdW": 7.15}, {"member": "Ta", "note": "In its lowest form the guest has taken a host atom's site, and pushed that atom out. Its own record lists a doubt.", "r²SCAN": 7.45, "PBEsol": 7.44, "RPBE": 7.0, "optB86b-vdW": 7.01}, {"member": "W", "note": "In its lowest form the guest has taken a host atom's site, and pushed that atom out. Its own record lists a doubt.", "r²SCAN": 7.97, "PBEsol": 7.95, "RPBE": 7.49, "optB86b-vdW": 7.52}, {"member": "Re", "note": "In its lowest form the guest has taken a host atom's site, and pushed that atom out. Its own record lists a doubt.", "r²SCAN": 7.54, "PBEsol": 7.61, "RPBE": 7.14, "optB86b-vdW": 7.19}, {"member": "Os", "note": "Its own record lists a doubt.", "r²SCAN": 6.5, "PBEsol": 6.49, "RPBE": 5.96, "optB86b-vdW": 6.03}, {"member": "Ir", "note": "Its own record lists a doubt.", "r²SCAN": 4.37, "PBEsol": 4.49, "RPBE": 4.04, "optB86b-vdW": 4.09}, {"member": "Pt", "note": "Its own record lists a doubt.", "r²SCAN": 3.87, "PBEsol": 3.95, "RPBE": 3.64, "optB86b-vdW": 3.64}, {"member": "Au", "note": "Its own record lists a doubt.", "r²SCAN": 5.92, "PBEsol": 5.77, "RPBE": 5.63, "optB86b-vdW": 5.53}], "agreement": {"margin": 0.05, "PBEsol against r²SCAN": {"on_each_member's_sign": {"agree": 32, "disagree": 0}, "on_each_pair's_order": {"agree": 473, "disagree": 9, "too_close_to_tell": 14}, "mean_difference": -0.0509, "mean_absolute_difference_as_percent_of_the_mean_size": 2.1, "mean_absolute_difference_in_changes_between_members_as_percent_of_their_mean_size": 8.0}, "RPBE against r²SCAN": {"on_each_member's_sign": {"agree": 32, "disagree": 0}, "on_each_pair's_order": {"agree": 474, "disagree": 9, "too_close_to_tell": 13}, "mean_difference": -0.262, "mean_absolute_difference_as_percent_of_the_mean_size": 4.9, "mean_absolute_difference_in_changes_between_members_as_percent_of_their_mean_size": 9.8}, "optB86b-vdW against r²SCAN": {"on_each_member's_sign": {"agree": 32, "disagree": 0}, "on_each_pair's_order": {"agree": 476, "disagree": 5, "too_close_to_tell": 15}, "mean_difference": -0.336, "mean_absolute_difference_as_percent_of_the_mean_size": 6.2, "mean_absolute_difference_in_changes_between_members_as_percent_of_their_mean_size": 7.8}}}, {"quantity": "the migration barrier as an interstitial, along the easiest direction, in eV", "methods_and_checks": ["Calculated in the DFT code at 0 K, at r²SCAN's structures, which began from a learned potential's search. The other methods are single points. Interstitials' barriers in compounds haven't been checked against measurements."], "members": [{"member": "Li", "note": "Its own record lists a doubt.", "r²SCAN": 2.0, "PBEsol": 1.98, "RPBE": 1.85, "optB86b-vdW": 1.89}, {"member": "Be", "note": "Its own record lists a doubt.", "r²SCAN": 3.13, "PBEsol": 2.96, "RPBE": 2.81, "optB86b-vdW": 2.84}, {"member": "Na", "note": "In its lowest form the guest has taken a host atom's site, and pushed that atom out. Its own record lists a doubt.", "r²SCAN": 2.03, "PBEsol": 2.14, "RPBE": 1.92, "optB86b-vdW": 1.99}, {"member": "Mg", "note": "In its lowest form the guest has taken a host atom's site, and pushed that atom out. Its own record lists a doubt.", "r²SCAN": 1.91, "PBEsol": 1.95, "RPBE": 1.85, "optB86b-vdW": 1.83}, {"member": "Al", "note": "In its lowest form the guest has taken a host atom's site, and pushed that atom out. Its own record lists a doubt.", "r²SCAN": 1.01, "PBEsol": 0.93, "RPBE": 0.91, "optB86b-vdW": 0.88}, {"member": "Ti", "note": "Its own record lists a doubt.", "r²SCAN": 1.23, "PBEsol": 1.1, "RPBE": 1.14, "optB86b-vdW": 1.11}, {"member": "V", "note": "Its own record lists a doubt.", "r²SCAN": 0.83, "PBEsol": 0.69, "RPBE": 0.76, "optB86b-vdW": 0.75}, {"member": "Cr", "note": "Its own record lists a doubt.", "r²SCAN": 1.04, "PBEsol": 1.11, "RPBE": 1.06, "optB86b-vdW": 1.13}, {"member": "Mn", "note": "Its own record lists a doubt.", "r²SCAN": 2.02, "PBEsol": 2.04, "RPBE": 2.01, "optB86b-vdW": 2.06}, {"member": "Fe", "note": "Its own record lists a doubt.", "r²SCAN": 2.7, "PBEsol": 2.57, "RPBE": 2.5, "optB86b-vdW": 2.54}, {"member": "Co", "note": "Its own record lists a doubt.", "r²SCAN": 3.46, "PBEsol": 3.33, "RPBE": 3.23, "optB86b-vdW": 3.29}, {"member": "Ni", "note": "Its own record lists a doubt.", "r²SCAN": 3.72, "PBEsol": 3.55, "RPBE": 3.41, "optB86b-vdW": 3.48}, {"member": "Cu", "note": "Its own record lists a doubt.", "r²SCAN": 3.39, "PBEsol": 3.24, "RPBE": 3.08, "optB86b-vdW": 3.14}, {"member": "Zn", "note": "Its own record lists a doubt.", "r²SCAN": 2.4, "PBEsol": 2.47, "RPBE": 2.23, "optB86b-vdW": 2.31}, {"member": "Ga", "note": "In its lowest form the guest has taken a host atom's site, and pushed that atom out. Its own record lists a doubt.", "r²SCAN": 0.46, "PBEsol": 0.43, "RPBE": 0.49, "optB86b-vdW": 0.44}, {"member": "Ge", "note": "In its lowest form the guest has taken a host atom's site, and pushed that atom out. A structure with a host atom further away lies about 0.1 eV lower, and isn't counted. Its own record lists a doubt.", "r²SCAN": 0.79, "PBEsol": 0.8, "RPBE": 0.8, "optB86b-vdW": 0.78}, {"member": "Nb", "note": "In its lowest form the guest has taken a host atom's site, and pushed that atom out. Its own record lists a doubt.", "r²SCAN": 1.6, "PBEsol": 1.63, "RPBE": 1.59, "optB86b-vdW": 1.59}, {"member": "Ru", "note": "Its own record lists a doubt.", "r²SCAN": 2.14, "PBEsol": 2.18, "RPBE": 2.14, "optB86b-vdW": 2.17}, {"member": "Rh", "note": "Its own record lists a doubt.", "r²SCAN": 3.07, "PBEsol": 3.05, "RPBE": 2.92, "optB86b-vdW": 2.98}, {"member": "Pd", "note": "Its own record lists a doubt.", "r²SCAN": 3.01, "PBEsol": 3.04, "RPBE": 2.83, "optB86b-vdW": 2.92}, {"member": "Ag", "note": "Its own record lists a doubt.", "r²SCAN": 2.53, "PBEsol": 2.63, "RPBE": 2.38, "optB86b-vdW": 2.47}, {"member": "Cd", "note": "In its lowest form the guest has taken a host atom's site, and pushed that atom out. A structure with a host atom further away lies about 0.2 eV lower, and isn't counted. Its own record lists a doubt.", "r²SCAN": 1.18, "PBEsol": 1.06, "RPBE": 1.11, "optB86b-vdW": 1.06}, {"member": "In", "note": "In its lowest form the guest has taken a host atom's site, and pushed that atom out. A structure with a host atom further away lies about 0.3 eV lower, and isn't counted. Its own record lists a doubt.", "r²SCAN": 2.04, "PBEsol": 1.94, "RPBE": 1.89, "optB86b-vdW": 1.84}, {"member": "Sn", "note": "In its lowest form the guest has taken a host atom's site, and pushed that atom out. Its own record lists a doubt.", "r²SCAN": 2.77, "PBEsol": 2.66, "RPBE": 2.58, "optB86b-vdW": 2.54}, {"member": "Sb", "note": "In its lowest form the guest has taken a host atom's site, and pushed that atom out. Its own record lists a doubt.", "r²SCAN": 2.9, "PBEsol": 2.9, "RPBE": 2.75, "optB86b-vdW": 2.75}, {"member": "Ta", "note": "In its lowest form the guest has taken a host atom's site, and pushed that atom out. Its own record lists a doubt.", "r²SCAN": 1.59, "PBEsol": 1.51, "RPBE": 1.59, "optB86b-vdW": 1.55}, {"member": "W", "note": "In its lowest form the guest has taken a host atom's site, and pushed that atom out. Its own record lists a doubt.", "r²SCAN": 1.48, "PBEsol": 1.29, "RPBE": 1.36, "optB86b-vdW": 1.35}, {"member": "Re", "note": "In its lowest form the guest has taken a host atom's site, and pushed that atom out. Its own record lists a doubt.", "r²SCAN": 1.46, "PBEsol": 1.36, "RPBE": 1.28, "optB86b-vdW": 1.29}, {"member": "Os", "note": "Its own record lists a doubt.", "r²SCAN": 2.12, "PBEsol": 2.11, "RPBE": 2.12, "optB86b-vdW": 2.14}, {"member": "Ir", "note": "Its own record lists a doubt.", "r²SCAN": 3.32, "PBEsol": 3.21, "RPBE": 3.12, "optB86b-vdW": 3.13}, {"member": "Pt", "note": "Its own record lists a doubt.", "r²SCAN": 3.35, "PBEsol": 3.28, "RPBE": 3.11, "optB86b-vdW": 3.12}, {"member": "Au", "note": "Its own record lists a doubt.", "r²SCAN": 1.48, "PBEsol": 1.44, "RPBE": 1.34, "optB86b-vdW": 1.38}], "agreement": {"margin": 0.05, "PBEsol against r²SCAN": {"on_each_member's_sign": {"agree": 32, "disagree": 0}, "on_each_pair's_order": {"agree": 467, "disagree": 3, "too_close_to_tell": 26}, "mean_difference": -0.0494, "mean_absolute_difference_as_percent_of_the_mean_size": 3.8, "mean_absolute_difference_in_changes_between_members_as_percent_of_their_mean_size": 9.4}, "RPBE against r²SCAN": {"on_each_member's_sign": {"agree": 32, "disagree": 0}, "on_each_pair's_order": {"agree": 474, "disagree": 1, "too_close_to_tell": 21}, "mean_difference": -0.125, "mean_absolute_difference_as_percent_of_the_mean_size": 6.0, "mean_absolute_difference_in_changes_between_members_as_percent_of_their_mean_size": 10.8}, "optB86b-vdW against r²SCAN": {"on_each_member's_sign": {"agree": 32, "disagree": 0}, "on_each_pair's_order": {"agree": 473, "disagree": 3, "too_close_to_tell": 20}, "mean_difference": -0.107, "mean_absolute_difference_as_percent_of_the_mean_size": 5.5, "mean_absolute_difference_in_changes_between_members_as_percent_of_their_mean_size": 10.2}}}]}